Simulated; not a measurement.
{"series": "Adsorption of the hydrides of Si, P, S and Cl on GaN(0001), with NH₂ on three in four of the top Ga atoms and NH₃ on the rest", "what_changes": "the element", "about": "These values are gathered from the members' own records, and the series may have further members that aren't given here. A pair of members is compared in the methods that have both. The methods disagree on it if two put it in opposite orders, each by more than any stated margin, and it's otherwise too close to tell if one is within that margin. Signs are counted likewise. A percentage is null where the mean size is within the margin. Agreement between methods doesn't show that they're right.", "quantities": [{"quantity": "adsorption energy, in eV", "methods_and_checks": ["Plane-wave PAW DFT, with one adsorbate in a periodic slab's cell. A learned potential proposed the poses, r²SCAN+rVV10 relaxed the best, and the other functionals took its lowest structure, which they relaxed again on metals and left as it was elsewhere, so another form may be lower in them. Each value is for the lowest structure found in which the adsorbate stays whole, counted from the clean slab and the free adsorbate, and is negative for binding. A member that reacted in every start, or in effect in its lowest structure, is missing. Reactions weren't searched for and no barrier was calculated, so a member with no remark on a lower product may be only metastable too. Members can also differ in their cell, as each one's coverage shows, and unlike surfaces in their slab's thickness and in how fully they're ended."], "members": [{"member": "SiH4", "note": "1.0 per nm²; no bond to the surface; its class is unchecked against measurements", "r²SCAN+rVV10": -0.23, "rev-vdW-DF2": -0.19, "RPBE-D3": -0.21, "HSE06-D3": -0.26, "ωB97M-V": -0.25}, {"member": "PH3", "note": "1.0 per nm²; no bond to the surface; its class is unchecked against measurements", "r²SCAN+rVV10": -0.23, "rev-vdW-DF2": -0.2, "RPBE-D3": -0.21, "HSE06-D3": -0.26, "ωB97M-V": -0.24}, {"member": "H2S", "note": "1.0 per nm²; hydrogen-bonded; its class is unchecked against measurements", "r²SCAN+rVV10": -0.26, "rev-vdW-DF2": -0.22, "RPBE-D3": -0.27, "HSE06-D3": -0.28, "ωB97M-V": -0.24}, {"member": "HCl", "note": "1.0 per nm²; no bond to the surface; the search also met a lower product of a reaction, at -1.18 eV in r²SCAN+rVV10; its class is unchecked against measurements", "r²SCAN+rVV10": -0.16, "rev-vdW-DF2": -0.13, "RPBE-D3": -0.14, "HSE06-D3": -0.16, "ωB97M-V": -0.16}], "agreement": {"margin": 0.05, "all methods": {"on_each_member's_sign": {"agree": 4, "disagree": 0}, "on_each_pair's_order": {"agree": 3, "disagree": 0, "too_close_to_tell": 3}}, "rev-vdW-DF2 against r²SCAN+rVV10": {"on_each_member's_sign": {"agree": 4, "disagree": 0}, "on_each_pair's_order": {"agree": 3, "disagree": 0, "too_close_to_tell": 3}, "mean_difference": 0.035, "mean_absolute_difference_as_percent_of_the_mean_size": 15.9, "mean_absolute_difference_in_changes_between_members_as_percent_of_their_mean_size": 13.3}, "RPBE-D3 against r²SCAN+rVV10": {"on_each_member's_sign": {"agree": 4, "disagree": 0}, "on_each_pair's_order": {"agree": 3, "disagree": 0, "too_close_to_tell": 3}, "mean_difference": 0.0125, "mean_absolute_difference_as_percent_of_the_mean_size": 8.0, "mean_absolute_difference_in_changes_between_members_as_percent_of_their_mean_size": 30.0}, "HSE06-D3 against r²SCAN+rVV10": {"on_each_member's_sign": {"agree": 4, "disagree": 0}, "on_each_pair's_order": {"agree": 3, "disagree": 0, "too_close_to_tell": 3}, "mean_difference": -0.02, "mean_absolute_difference_as_percent_of_the_mean_size": 9.1, "mean_absolute_difference_in_changes_between_members_as_percent_of_their_mean_size": 33.3}, "ωB97M-V against r²SCAN+rVV10": {"on_each_member's_sign": {"agree": 4, "disagree": 0}, "on_each_pair's_order": {"agree": 3, "disagree": 0, "too_close_to_tell": 3}, "mean_difference": -0.0025, "mean_absolute_difference_as_percent_of_the_mean_size": 5.7, "mean_absolute_difference_in_changes_between_members_as_percent_of_their_mean_size": 43.3}}}]}